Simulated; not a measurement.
{"formula": "Y8SiBi3Te4", "space_group": "R-3m", "property": "orbital make-up of the electronic states", "method": {"name": "r²SCAN+rVV10, with Löwdin's projections of the states", "program": "our DFT code", "known_error": "In our tests on 61 crystals, our DFT code and VASP agreed within 0.05 eV on a centre and 1 point on a share nine times in ten, but another choice of orbitals often changes a share by 10 to 60% of itself, and typically moves a centre by 0.1 eV, or by 0.3 for an early metal's d and 0.7 for a metal's p."}, "notes": ["Our DFT code projects the states on free atoms' orbitals, made orthogonal by Löwdin's method, and our own script averages over energy, so counts and shares are approximate.", "A shell's centre is the mean energy of the middle 80% of its filled states, over all its element's atoms, and its marks are the means around their 10% and 90% points. Its count includes its share of the bonds, so a formally empty shell has one too.", "Energies are from the Fermi level, and states are counted down to −17 eV. A shell may have gaps between its marks, so its centre is a mean and needn't be a level. Weight in a distant band can pull a mark far out, and the centre too.", "Densities of states are of both spins, and are converged to about 5%, except beside narrow peaks and in dips. Those at the Fermi level are averaged over about 0.1 eV, so beside a steep edge they take in its tail.", "The rest of the states lies in shells that aren't named, such as most elements' outer s, or in no orbital, as between the atoms. Most metals' empty p shells aren't projected on, so their neighbours' counts and shares take in part of that weight.", "The d shell of Y is wide enough to take in part of the neighbours' states, so its weight in the filled states and at the Fermi level can be too high.", "These states are calculated without spin–orbit coupling, which would split Bi 6p and Te 5p."], "values": {"filled_shells": {"Y 4d": {"electrons_per_atom": 2.1, "centre_eV": null, "lower_mark_eV": null, "upper_mark_eV": -0.6}, "Si 3p": {"electrons_per_atom": 3.3, "centre_eV": -2.1, "lower_mark_eV": -3.6, "upper_mark_eV": -1.5}, "Bi 6s": {"electrons_per_atom": 1.6, "centre_eV": -11.46, "lower_mark_eV": -11.7, "upper_mark_eV": -11.1}, "Bi 6p": {"electrons_per_atom": 3.9, "centre_eV": -2.85, "lower_mark_eV": -4.4, "upper_mark_eV": -1.9}, "Te 5s": {"electrons_per_atom": 1.6, "centre_eV": -12.6, "lower_mark_eV": -13.0, "upper_mark_eV": -11.9}, "Te 5p": {"electrons_per_atom": 4.6, "centre_eV": -4.27, "lower_mark_eV": -5.3, "upper_mark_eV": -2.8}}, "states_at_the_fermi_level_per_eV_per_atom": 0.39, "mean_states_per_eV_per_atom_in_ranges_from_the_fermi_level": {"−1.5 to 0 eV": 0.16, "−0.3 to 0 eV": 0.31, "0 to 0.3 eV": 0.44, "0 to 1.5 eV": 0.59}, "shares_at_the_fermi_level_percent": {"Y 4d": 83, "Te 5p": 5, "Bi 6p": 5, "Si 3p": 1, "the rest": 6}, "states_at_the_fermi_level_per_eV_per_atom_of_its_element": {"Y 4d": 0.64, "Si 3p": 0.084, "Bi 6s": 0.004, "Bi 6p": 0.097, "Te 5s": 0.005, "Te 5p": 0.076}}, "structure": {"cell": {"a": 8.738, "c": 21.351}, "sites": [["Y", "6c", 0, 0, 0.2514], ["Y", "18h", 0.1573, 0.8427, 0.0776], ["Si", "3a", 0, 0, 0], ["Bi", "9e", 0.5, 0, 0], ["Te", "3b", 0, 0, 0.5], ["Te", "9d", 0.5, 0, 0.5]], "relaxed_in": "r²SCAN+rVV10", "starting_structure": "a guess, made by putting other elements into a known structure and scaling its cell"}, "ground_state": {"method": "r²SCAN+rVV10", "program": "our DFT code", "energy_above_hull_meV_per_atom": 19, "magnetic_order": "none"}, "notes_on_the_results": {"notes": ["Part of Y 4d lies far down, among the s bands, which pull its lower mark down to −8.5 eV, and can pull its centre too, which comes out at −3.09 eV, so neither is given as a value.", "Within 1.5 eV of the Fermi level the density of states, per eV and atom and averaged over about 0.1 eV, is highest (1.10) at the upper end of that range. Within 1.5 eV of the Fermi level it is lowest (0.057) at −1.05 eV."]}, "run_times": {"this_property": ["Our DFT code, r²SCAN+rVV10 single point with density of states (16 atoms, 5×5×5 k-mesh, 9×9×9 k-mesh for the density of states): 55 s on 16 vCPUs (Intel Xeon)."]}}